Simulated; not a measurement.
{"material": "I4/mmm Sr₂TiO₄(110) on P6₃/mmc AgCoO₂(10-10)", "family": "junctions of semiconductors and insulators", "design": {"substrate": "AgCoO2", "film": "Sr2TiO4", "fit": 1}, "method": "One abrupt interface between two stoichiometric slabs in vacuum, at 0 K, with the film strained to the substrate. Indices are on the axes of each space group's standard setting. Each crystal was relaxed beforehand in r²SCAN+rVV10 in VASP. The learned potential PET-MAD ranked its faces and endings, and with D3 chose the arrangement, and but for magnetic metals and some other magnets set the film's thinning and inner displacements and each slab's far face, which DFT holds as they are. r²SCAN+rVV10 in our DFT code (PAW, 480 eV, dipole correction) relaxed up to 6 Å on each side of the interface, and the same atoms of each slab alone, for up to three pairs of endings. The values are those of the pair with the highest work of separation less the cost of its two cuts, which is the potential's less what the bare slabs gain in DFT. Band edges are those of the unstrained bulk crystals in HSE06, plus any spin–orbit shift from r²SCAN in VASP, lined up by the atoms' potentials in each slab's middle, and followed to the interface along any field there.", "check_against_measurements": {"summary": "The valence offsets were compared with published measurements on 103 pairs, whatever face was measured, and the conduction offsets on 40, many of them derived from measured gaps. They were 0.91 and 0.93 eV off (root mean square). Half of the valence offsets were within 0.38 eV, but 19 missed by over 1 eV, and the worst by 3.9 eV. Sorted afterwards, those with a face that is said to be made neutral by a partly filled plane, or with a warning of a field, did no better than predicting no change, and those with a gap of over 6 eV were about 1.2 eV off. The work and the dipole are unchecked. About a fifth of the library was added after this comparison: most of its magnets, ordered alloys and semimetals, every crystal of over 24 atoms, and those with Pr, Nd or a noble gas.", "properties": {"valence offset": {"bar": "missed, with a mean error in a change of 0.92 eV, against a bar of 0.35 and 1.76 for predicting no change", "least_change_taken_as_resolved": "0.95 eV"}, "conduction offset": {"bar": "missed, with a mean error in a change of 0.70 eV, against a bar of 0.35 and 1.42 for predicting no change", "least_change_taken_as_resolved": "0.95 eV"}}}, "known_limit": "Our DFT code often warns that a k-mesh, which is shifted off Γ, lacks the crystal's symmetry. For 107 bulk crystals with that warning, the HSE06 gaps were within 0.1 eV of VASP's. Its effect on the slabs is untested.", "warnings": ["Nothing tests how far the two crystals would react in time, or whether this interface could be grown. Other faces, endings or oxygen contents can give very different values."], "caution": "Some of these results are doubtful; see the notes after them.", "substrate": {"formula": "AgCoO2", "space_group": "P6_3/mmc", "lattice_lengths_A": [2.853, 2.853, 12.242], "face": "(10-10)", "cells_in_the_ending": 1, "outer_planes_before_relaxing": "AgO₂, Co₂ at 0.8 Å, AgO₂ at 1.6 Å, AgO₂ at 2.5 Å", "on_the_relaxed_bare_face": "each element's outermost atom lies at a depth of 0.0 Å for Ag, 0.1 Å for O and 0.9 Å for Co", "hse06_gap_eV": 2.8, "r2scan_rvv10_gap_without_spin_orbit_coupling_eV": 1.12, "spin_orbit_coupling_included": true, "bare_ionisation_energy_eV": 6.59, "bare_electron_affinity_eV": 3.8}, "film": {"formula": "Sr2TiO4", "space_group": "I4/mmm", "lattice_lengths_A": [3.881, 3.881, 12.579], "face": "(110)", "cells_in_the_ending": 1, "outer_planes_before_relaxing": "O, Sr₂TiO₂ at 1.4 Å, O₂ at 2.7 Å (the cut goes through a plane of O₂, and leaves it partly filled, with O)", "on_the_relaxed_bare_face": "each element's outermost atom lies at a depth of 0.0 Å for O, 1.0 Å for Ti and 1.1 Å for Sr", "note": "The lattice lengths are the unstrained crystal's, and the bare levels the strained film's.", "hse06_gap_eV": 3.53, "r2scan_rvv10_gap_without_spin_orbit_coupling_eV": 2.43, "spin_orbit_coupling_included": true, "bare_ionisation_energy_eV": 6.5, "bare_electron_affinity_eV": 2.97}, "fit": "2 cells of Sr₂TiO₄(110) on 2 of AgCoO₂(10-10), with [1-10] along [1-210], in 69.9 Å² and 242 atoms; the film is strained by +4.0% and −2.7% in the plane and +0.1% along its normal", "values": {"valence_offset_eV": -0.54, "conduction_offset_eV": 0.2, "work_of_separation_J_per_m2": 0.89, "shortest_distance_across_A": 1.85, "interface_dipole_eV": -0.63, "alignment": "straddling (type I), with the lower conduction edge in AgCoO₂ and the higher valence edge in AgCoO₂"}, "standard_errors": {}, "definitions": {"valence_offset_eV": "The film's valence edge less the substrate's.", "conduction_offset_eV": "The film's conduction edge less the substrate's.", "work_of_separation_J_per_m2": "The energy to part the interface into two relaxed slabs, with the film still strained.", "shortest_distance_across_A": "The shortest distance between an atom of the substrate and one of the film.", "interface_dipole_eV": "How far joining raises the film's levels against the substrate's, from where a common vacuum level puts them."}, "search": ["the learned potential PET-MAD, with D3's dispersion, relaxed 32 placings, and has a work of separation of 0.89 J/m² for this one", "AgCoO₂ ends, before relaxing and in one cell of its face, in AgO₂, Co₂ at 0.8 Å, AgO₂ at 1.6 Å, AgO₂ at 2.5 Å", "Sr₂TiO₄ ends, before relaxing and in one cell of its face, in O, Sr₂TiO₂ at 1.4 Å, O₂ at 2.7 Å (the cut goes through a plane of O₂, and leaves it partly filled, with O)"], "other_endings": [], "bonding": "shortest distance across 1.85 Å (O–Co, the film's atom first); contacts within 1.17 times their covalent radii and 0.7 Å of both atoms' shortest: O–Co 2.9 per nm² at 1.85 Å, Ti–O 2.9 per nm² at 2.31 Å, Sr–O 2.9 per nm² at 2.61 Å, Sr–Ag 2.9 per nm² at 2.91 Å", "structure": {"cell_A": [[5.706, 0.0, 0.0], [0.0, 12.242, 0.0], [0.0, 0.0, 56.0]], "symbols": "Ag O O Co Co Ag O O Ag O O Co Co Ag O O Ag O O Co Co Ag O O Ag O O Co Co Ag O O Ag O O Co Co Ag O O Ag O O Co Co Ag O O Ag O O Co Co Ag O O Ag O O Co Co Ag O O Ag O O Co Co Ag O O Ag O O Co Co Ag O O Ag O O Co Co Ag O O Ag O O Co Co Ag O O Ag O O Co Co Ag O O Ag O O Co Co Ag O O Ag O O Co Co Ag O O Ag O O Co Co Ag O O Ag O O Co Co Ag O O Ag O O Co Co Ag O O O Sr Sr Ti O O O O Sr Sr Ti O O O O Sr Sr Ti O O O O Sr Sr Ti O O O O Sr Sr Ti O O O O Sr Sr Ti O O O O Sr Sr Ti O O O O Sr Sr Ti O O O O Sr Sr Ti O O O O Sr Sr Ti O O O O Sr Sr Ti O O O O Sr Sr Ti O O O O Sr Sr Ti O O O O Sr Sr Ti O O O", "substrate_atoms": 144, "positions_from_the_learned_potential_A": [[1.43, 3.07, 7.4], [1.42, 0.99, 7.48], [1.43, 5.14, 7.48], [5.7, 0.13, 8.27], [0.0, 6.0, 8.27], [1.43, 9.18, 8.99], [1.42, 11.29, 9.02], [1.43, 7.08, 9.02], [0.0, 3.06, 9.86], [5.71, 0.92, 9.92], [0.0, 5.2, 9.92], [1.42, 12.21, 10.71], [1.43, 6.15, 10.71], [0.0, 9.18, 11.5], [0.0, 11.28, 11.53], [0.0, 7.09, 11.53], [1.43, 3.06, 12.33], [1.43, 0.94, 12.35], [1.43, 5.18, 12.34], [0.0, 0.0, 13.17], [0.0, 6.12, 13.17], [1.43, 9.18, 13.99], [1.43, 11.28, 13.99], [1.43, 7.08, 13.99], [0.0, 3.06, 14.82], [0.0, 0.96, 14.82], [0.0, 5.16, 14.82], [1.43, 0.0, 15.64], [1.43, 6.12, 15.64], [2.85, 9.18, 16.46], [2.85, 11.28, 16.46], [2.85, 7.08, 16.46], [1.43, 3.06, 17.29], [1.43, 0.96, 17.29], [1.43, 5.16, 17.29], [0.0, 0.0, 18.11], [0.0, 6.12, 18.11], [1.43, 9.18, 18.94], [1.43, 11.28, 18.94], [1.43, 7.08, 18.94], [0.0, 3.06, 19.76], [0.0, 0.96, 19.76], [0.0, 5.16, 19.76], [1.43, 0.0, 20.58], [1.43, 6.12, 20.58], [2.85, 9.18, 21.41], [2.85, 11.28, 21.41], [2.85, 7.08, 21.41], [1.43, 3.06, 22.23], [1.43, 0.96, 22.23], [1.43, 5.16, 22.23], [0.0, 0.0, 23.05], [0.0, 6.12, 23.05], [1.43, 9.18, 23.84], [1.43, 11.29, 23.87], [1.43, 7.06, 23.88], [5.71, 3.06, 24.73], [0.01, 0.97, 24.69], [5.7, 5.16, 24.7], [1.43, 0.01, 25.51], [1.42, 6.09, 25.52], [2.85, 9.2, 26.25], [2.87, 11.31, 26.33], [2.84, 7.05, 26.29], [1.42, 3.04, 27.24], [1.44, 0.93, 27.18], [1.4, 5.15, 27.22], [0.01, 12.16, 27.91], [5.67, 6.18, 28.04], [1.43, 9.01, 28.63], [1.36, 11.11, 28.67], [1.5, 6.95, 28.89], [4.28, 3.07, 7.4], [4.28, 0.99, 7.48], [4.28, 5.14, 7.48], [2.85, 0.13, 8.27], [2.86, 6.0, 8.27], [4.28, 9.18, 8.99], [4.28, 11.29, 9.02], [4.28, 7.08, 9.02], [2.85, 3.06, 9.86], [2.85, 0.92, 9.92], [2.86, 5.2, 9.92], [4.28, 12.21, 10.71], [4.28, 6.15, 10.71], [2.85, 9.18, 11.5], [2.85, 11.28, 11.53], [2.86, 7.09, 11.53], [4.28, 3.06, 12.33], [4.28, 0.94, 12.35], [4.28, 5.18, 12.34], [2.85, 0.0, 13.17], [2.85, 6.12, 13.17], [4.28, 9.18, 13.99], [4.28, 11.28, 13.99], [4.28, 7.08, 13.99], [2.85, 3.06, 14.82], [2.85, 0.96, 14.82], [2.85, 5.16, 14.82], [4.28, 0.0, 15.64], [4.28, 6.12, 15.64], [5.71, 9.18, 16.46], [5.71, 11.28, 16.46], [5.71, 7.08, 16.46], [4.28, 3.06, 17.29], [4.28, 0.96, 17.29], [4.28, 5.16, 17.29], [2.85, 0.0, 18.11], [2.85, 6.12, 18.11], [4.28, 9.18, 18.94], [4.28, 11.28, 18.94], [4.28, 7.08, 18.94], [2.85, 3.06, 19.76], [2.85, 0.96, 19.76], [2.85, 5.16, 19.76], [4.28, 0.0, 20.58], [4.28, 6.12, 20.58], [5.71, 9.18, 21.41], [5.71, 11.28, 21.41], [5.71, 7.08, 21.41], [4.28, 3.06, 22.23], [4.28, 0.96, 22.23], [4.28, 5.16, 22.23], [2.85, 0.0, 23.05], [2.85, 6.12, 23.05], [4.28, 9.19, 23.84], [4.28, 11.3, 23.88], [4.28, 7.07, 23.87], [2.85, 3.06, 24.73], [2.85, 0.96, 24.7], [2.86, 5.15, 24.69], [4.27, 0.03, 25.52], [4.28, 6.11, 25.51], [0.0, 9.16, 26.25], [5.69, 11.31, 26.29], [0.02, 7.05, 26.33], [4.27, 3.08, 27.25], [4.26, 0.97, 27.22], [4.29, 5.19, 27.18], [2.82, 12.18, 28.04], [2.86, 6.2, 27.92], [4.28, 9.35, 28.62], [4.36, 11.41, 28.88], [4.21, 7.24, 28.68], [2.26, 0.0, 48.6], [3.93, 7.97, 47.46], [1.08, 10.4, 47.46], [3.72, 0.01, 47.58], [4.28, 10.43, 47.6], [1.43, 7.95, 47.6], [5.68, 0.01, 46.15], [2.78, 0.01, 46.02], [1.25, 7.86, 44.72], [4.11, 10.51, 44.73], [1.21, 0.01, 44.77], [1.32, 10.28, 44.77], [4.18, 8.1, 44.77], [2.71, 0.01, 43.34], [5.56, 0.01, 43.39], [4.13, 7.88, 42.0], [1.28, 10.5, 42.0], [4.13, 0.01, 42.0], [4.13, 10.31, 42.0], [1.28, 8.07, 42.0], [5.56, 0.01, 40.62], [2.7, 0.01, 40.62], [1.27, 7.88, 39.25], [4.13, 10.5, 39.25], [1.28, 0.01, 39.25], [1.27, 10.31, 39.25], [4.13, 8.07, 39.25], [2.7, 0.01, 37.88], [5.56, 0.01, 37.88], [4.13, 7.88, 36.5], [1.28, 10.5, 36.5], [4.13, 0.01, 36.5], [4.13, 10.31, 36.5], [1.28, 8.07, 36.5], [5.56, 12.22, 35.12], [2.73, 0.04, 35.13], [1.2, 7.87, 33.75], [4.06, 10.51, 33.76], [1.21, 0.01, 33.74], [1.44, 10.31, 33.78], [4.3, 8.07, 33.78], [2.69, 0.18, 32.36], [5.65, 12.13, 32.35], [4.1, 7.93, 31.17], [1.26, 10.45, 31.17], [3.89, 0.08, 30.9], [3.86, 10.36, 31.23], [1.02, 8.01, 31.22], [2.63, 0.72, 29.71], [5.11, 6.13, 48.6], [1.08, 1.85, 47.46], [3.93, 4.28, 47.46], [0.86, 6.13, 47.58], [1.43, 4.31, 47.6], [4.28, 1.83, 47.6], [2.83, 6.13, 46.15], [5.63, 6.13, 46.02], [4.11, 1.74, 44.72], [1.26, 4.39, 44.73], [4.06, 6.13, 44.77], [4.18, 4.16, 44.77], [1.32, 1.97, 44.77], [5.57, 6.13, 43.34], [2.71, 6.13, 43.39], [1.27, 1.76, 42.0], [4.13, 4.38, 42.0], [1.28, 6.13, 42.0], [1.27, 4.19, 42.0], [4.13, 1.95, 42.0], [2.7, 6.13, 40.62], [5.56, 6.13, 40.62], [4.13, 1.76, 39.25], [1.28, 4.38, 39.25], [4.13, 6.13, 39.25], [4.13, 4.19, 39.25], [1.28, 1.95, 39.25], [5.56, 6.13, 37.88], [2.7, 6.13, 37.88], [1.27, 1.76, 36.5], [4.13, 4.38, 36.5], [1.28, 6.13, 36.5], [1.27, 4.19, 36.5], [4.13, 1.95, 36.5], [2.71, 6.16, 35.12], [5.58, 6.09, 35.13], [4.15, 1.74, 33.8], [1.3, 4.39, 33.8], [4.06, 6.13, 33.74], [4.05, 4.16, 33.8], [1.2, 1.97, 33.8], [5.54, 5.96, 32.35], [2.79, 6.24, 32.36], [1.21, 1.92, 31.19], [4.07, 4.21, 31.19], [1.03, 6.05, 30.89], [1.68, 4.28, 31.17], [4.53, 1.85, 31.16], [5.49, 5.38, 29.71]], "relaxed_positions_A": [[1.43, 3.07, 7.4], [1.42, 0.99, 7.48], [1.43, 5.14, 7.48], [5.7, 0.13, 8.27], [0.0, 6.0, 8.27], [1.43, 9.18, 8.99], [1.42, 11.29, 9.02], [1.43, 7.08, 9.02], [0.0, 3.06, 9.86], [5.71, 0.92, 9.92], [0.0, 5.2, 9.92], [1.42, 12.21, 10.71], [1.43, 6.15, 10.71], [0.0, 9.18, 11.5], [0.0, 11.28, 11.53], [0.0, 7.09, 11.53], [1.43, 3.06, 12.33], [1.43, 0.94, 12.35], [1.43, 5.18, 12.34], [0.0, 0.0, 13.17], [0.0, 6.12, 13.17], [1.43, 9.18, 13.99], [1.43, 11.28, 13.99], [1.43, 7.08, 13.99], [0.0, 3.06, 14.82], [0.0, 0.96, 14.82], [0.0, 5.16, 14.82], [1.43, 0.0, 15.64], [1.43, 6.12, 15.64], [2.85, 9.18, 16.46], [2.85, 11.28, 16.46], [2.85, 7.08, 16.46], [1.43, 3.06, 17.29], [1.43, 0.96, 17.29], [1.43, 5.16, 17.29], [0.0, 0.0, 18.11], [0.0, 6.12, 18.11], [1.43, 9.18, 18.94], [1.43, 11.28, 18.94], [1.43, 7.08, 18.94], [0.0, 3.06, 19.76], [0.0, 0.96, 19.76], [0.0, 5.16, 19.76], [1.43, 0.0, 20.58], [1.43, 6.12, 20.58], [2.85, 9.18, 21.41], [2.85, 11.28, 21.41], [2.85, 7.08, 21.41], [1.43, 3.06, 22.23], [1.43, 0.96, 22.23], [1.43, 5.16, 22.23], [0.0, 0.0, 23.05], [0.0, 6.12, 23.05], [1.43, 9.18, 23.85], [1.43, 11.29, 23.87], [1.43, 7.06, 23.88], [5.71, 3.06, 24.73], [0.01, 0.97, 24.69], [5.7, 5.16, 24.69], [1.44, 0.01, 25.51], [1.42, 6.09, 25.52], [2.86, 9.19, 26.26], [2.88, 11.31, 26.32], [2.84, 7.05, 26.3], [1.43, 3.04, 27.26], [1.43, 0.94, 27.18], [1.42, 5.14, 27.22], [0.01, 12.17, 27.91], [5.68, 6.17, 28.04], [1.43, 9.03, 28.63], [1.36, 11.12, 28.66], [1.51, 6.97, 28.86], [4.28, 3.07, 7.4], [4.28, 0.99, 7.48], [4.28, 5.14, 7.48], [2.85, 0.13, 8.27], [2.86, 6.0, 8.27], [4.28, 9.18, 8.99], [4.28, 11.29, 9.02], [4.28, 7.08, 9.02], [2.85, 3.06, 9.86], [2.85, 0.92, 9.92], [2.86, 5.2, 9.92], [4.28, 12.21, 10.71], [4.28, 6.15, 10.71], [2.85, 9.18, 11.5], [2.85, 11.28, 11.53], [2.86, 7.09, 11.53], [4.28, 3.06, 12.33], [4.28, 0.94, 12.35], [4.28, 5.18, 12.34], [2.85, 0.0, 13.17], [2.85, 6.12, 13.17], [4.28, 9.18, 13.99], [4.28, 11.28, 13.99], [4.28, 7.08, 13.99], [2.85, 3.06, 14.82], [2.85, 0.96, 14.82], [2.85, 5.16, 14.82], [4.28, 0.0, 15.64], [4.28, 6.12, 15.64], [5.71, 9.18, 16.46], [5.71, 11.28, 16.46], [5.71, 7.08, 16.46], [4.28, 3.06, 17.29], [4.28, 0.96, 17.29], [4.28, 5.16, 17.29], [2.85, 0.0, 18.11], [2.85, 6.12, 18.11], [4.28, 9.18, 18.94], [4.28, 11.28, 18.94], [4.28, 7.08, 18.94], [2.85, 3.06, 19.76], [2.85, 0.96, 19.76], [2.85, 5.16, 19.76], [4.28, 0.0, 20.58], [4.28, 6.12, 20.58], [5.71, 9.18, 21.41], [5.71, 11.28, 21.41], [5.71, 7.08, 21.41], [4.28, 3.06, 22.23], [4.28, 0.96, 22.23], [4.28, 5.16, 22.23], [2.85, 0.0, 23.05], [2.85, 6.12, 23.05], [4.28, 9.19, 23.85], [4.28, 11.3, 23.88], [4.28, 7.07, 23.87], [2.86, 3.06, 24.73], [2.85, 0.96, 24.69], [2.86, 5.15, 24.69], [4.28, 0.03, 25.52], [4.29, 6.11, 25.51], [0.0, 9.17, 26.26], [5.69, 11.31, 26.3], [0.02, 7.05, 26.32], [4.29, 3.08, 27.26], [4.27, 0.98, 27.22], [4.29, 5.18, 27.18], [2.82, 12.19, 28.04], [2.86, 6.19, 27.91], [4.28, 9.33, 28.63], [4.36, 11.39, 28.86], [4.22, 7.23, 28.66], [2.21, 0.0, 48.58], [3.88, 7.97, 47.44], [1.03, 10.4, 47.44], [3.67, 0.0, 47.56], [4.23, 10.43, 47.58], [1.38, 7.95, 47.58], [5.63, 0.01, 46.13], [2.73, 0.01, 45.99], [1.2, 7.86, 44.7], [4.06, 10.51, 44.7], [1.16, 0.01, 44.75], [1.27, 10.28, 44.75], [4.13, 8.09, 44.75], [2.67, 0.01, 43.32], [5.52, 0.0, 43.36], [4.08, 7.88, 41.98], [1.23, 10.49, 41.98], [4.08, 0.0, 41.98], [4.08, 10.31, 41.98], [1.23, 8.06, 41.98], [5.51, 0.0, 40.6], [2.65, 0.0, 40.6], [1.23, 7.88, 39.23], [4.08, 10.49, 39.23], [1.23, 0.0, 39.23], [1.22, 10.31, 39.23], [4.08, 8.06, 39.23], [2.65, 0.0, 37.85], [5.51, 0.0, 37.85], [4.08, 7.88, 36.48], [1.23, 10.49, 36.48], [4.08, 0.0, 36.48], [4.08, 10.31, 36.48], [1.23, 8.06, 36.48], [5.51, 12.21, 35.09], [2.68, 0.04, 35.11], [1.17, 7.87, 33.75], [4.02, 10.5, 33.75], [1.17, 0.01, 33.73], [1.39, 10.3, 33.77], [4.24, 8.07, 33.77], [2.64, 0.17, 32.34], [5.61, 12.12, 32.31], [4.09, 7.94, 31.17], [1.23, 10.44, 31.17], [3.87, 0.08, 30.92], [3.83, 10.37, 31.22], [0.98, 8.01, 31.21], [2.66, 0.77, 29.68], [5.06, 6.12, 48.58], [1.03, 1.85, 47.44], [3.88, 4.28, 47.44], [0.81, 6.13, 47.56], [1.38, 4.3, 47.58], [4.23, 1.83, 47.58], [2.78, 6.13, 46.13], [5.58, 6.13, 45.99], [4.06, 1.74, 44.7], [1.21, 4.39, 44.7], [4.01, 6.13, 44.75], [4.13, 4.16, 44.75], [1.28, 1.97, 44.75], [5.52, 6.13, 43.32], [2.66, 6.13, 43.36], [1.23, 1.76, 41.98], [4.08, 4.37, 41.98], [1.23, 6.13, 41.98], [1.22, 4.19, 41.98], [4.08, 1.94, 41.98], [2.65, 6.13, 40.6], [5.51, 6.13, 40.6], [4.08, 1.76, 39.23], [1.23, 4.37, 39.23], [4.08, 6.13, 39.23], [4.08, 4.19, 39.23], [1.23, 1.94, 39.23], [5.51, 6.13, 37.85], [2.65, 6.13, 37.85], [1.23, 1.76, 36.48], [4.08, 4.37, 36.48], [1.23, 6.13, 36.48], [1.22, 4.19, 36.48], [4.08, 1.94, 36.48], [2.66, 6.16, 35.09], [5.53, 6.09, 35.11], [4.12, 1.75, 33.78], [1.26, 4.38, 33.78], [4.03, 6.12, 33.73], [4.0, 4.16, 33.78], [1.14, 1.97, 33.78], [5.5, 5.96, 32.33], [2.76, 6.25, 32.32], [1.17, 1.91, 31.15], [4.02, 4.21, 31.15], [1.02, 6.05, 30.92], [1.63, 4.25, 31.2], [4.48, 1.87, 31.2], [5.52, 5.34, 29.68]], "largest_force_eV_per_A": 0.028}, "notes_on_the_results": {"warnings": ["Sr₂TiO₄'s bare levels, and so the dipole, are those of its partly filled plane, and may be far from a real surface's. So may the line-up, where the crystals hardly bond."]}, "run_times": ["structure search with the learned potential PET-MAD and D3 (242 atoms): 730 s on 16 vCPUs (AMD EPYC).", "r²SCAN+rVV10 potentials and edges of a bulk crystal in our DFT code, 2 runs (7 to 8 atoms): 4 s each on 16 vCPUs (AMD EPYC).", "HSE06 band edges of a bulk crystal in our DFT code, 2 runs (7 to 8 atoms): 5 to 9 s each on 16 vCPUs (AMD EPYC).", "r²SCAN+rVV10 relaxation of a slab in our DFT code, 3 runs (98 to 242 atoms): 104 to 2,021 s each on 16 vCPUs (AMD EPYC).", "r²SCAN+rVV10 single point of a slab in our DFT code, 3 runs (98 to 242 atoms): 109 to 507 s each on 16 vCPUs (AMD EPYC, Intel Xeon)."]}